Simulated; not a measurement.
{"formula": "ScRh6Sn4", "space_group": "P-6m2", "property": "plasma frequency and Fermi velocity", "method": {"name": "r²SCAN", "program": "The DFT code and BoltzTraP2 26.3.1", "known_error": "In our tests on 28 metals, its plasma frequencies missed the measured ones by 13% in the median and were mostly too high, most of all in the magnets Fe and FeSn, at 1.7 and 2.6 times the measured."}, "notes": ["BoltzTraP2 interpolated the bands from 247 irreducible k-points. The sums over the Fermi surface are at 300 K, without spin–orbit coupling. The plasma frequency is Drude's, unscreened. All electrons are taken to have one mean free path λ, which isn't calculated. Correlations that make electrons heavier are left out."], "structure": {"cell": {"a": 7.606, "c": 3.902}, "sites": [["Sc", "1a", 0, 0, 0], ["Rh", "3j", 0.5331, 0.4669, 0], ["Rh", "3k", 0.1971, 0.8029, 0.5], ["Sn", "1c", "1/3", "2/3", 0], ["Sn", "3k", 0.807, 0.193, 0.5]], "relaxed_in": "r²SCAN", "starting_structure": "a guess, made by putting other elements into a known structure and scaling its cell"}, "values": {"plasma_frequency_eV": 3.04, "rms_fermi_velocity_1e5_m_per_s": 4.06, "resistivity_times_mean_free_path_1e-16_ohm_m2": 23.1, "lowest_plasma_frequency_eV": 2.9, "highest_plasma_frequency_eV": 3.3, "resistivity_times_mean_free_path_along_best_axis_1e-16_ohm_m2": 21.1, "resistivity_times_mean_free_path_along_worst_axis_1e-16_ohm_m2": 24.3}, "ground_state": {"method": "r²SCAN", "program": "dft", "energy_above_hull_meV_per_atom": 151, "magnetic_order": "none"}, "notes_on_the_results": {"notes": ["The plasma frequency is 2.90 eV in the ab plane and 3.30 along c, with a root mean square of 3.04. On their own k-mesh, these sums have 0.38 states per eV and atom at the Fermi level.", "The resistivity times λ is 24.3 × 10⁻¹⁶ Ω m² in the ab plane and 21.1 along c, with a harmonic mean of 23.1."]}, "run_times": {"this_property": ["r²SCAN single point with band energies (11 atoms, 250 k-points, bands at 49 k-points): 38 s on 4 vCPUs (Intel Xeon).", "r²SCAN single point with band energies, 4 runs (11 atoms, 250 k-points): from 14 s (bands at 108 k-points) to 23 s (bands at 320 k-points) on 16 vCPUs (AMD EPYC), summing to 81 s.", "BoltzTraP2, band interpolation and Boltzmann transport, 3 runs (11 atoms, 7 bands): from 3 s (49 irreducible k-points) to 3 s (247 irreducible k-points) on 4 vCPUs (Intel Xeon), summing to 9 s.", "Together these used 25 vCPU-minutes."]}}